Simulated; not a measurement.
{"material": "Fm-3m HgF₂(110) on Fd-3m La₂Hf₂O₇(110)", "family": "junctions of semiconductors and insulators", "design": {"substrate": "La2Hf2O7", "film": "HgF2", "fit": 1}, "method": "Our DFT code. r²SCAN+rVV10 with PAW at 480 eV and a dipole correction, on two stoichiometric slabs that meet at one interface, in vacuum. A metal's slab is about 12 Å thick, and another's about 18 to 22 Å, or less in the densest crystals. The learned potential PET-MAD, with D3, thins the strained film, relaxes each slab's far face, and searches the placings of a few stored endings. It moves a magnetic metal, and some other magnets, only as a whole, and those thin as a usual metal does. For up to three pairs of endings, DFT then relaxes up to 6 Å on each side of the interface, with the rest of the film rigid, and the same atoms of each slab alone. The values are those of the pair with the highest work of separation less the cost of its two cuts, which is the potential's less what the bare slabs gain in DFT. Band edges are the unstrained bulk crystals' in HSE06, plus spin–orbit shifts from r²SCAN in VASP where an element is as heavy as Cu (in a magnet, only with Se, Br, Te or I). They are lined up by the atoms' potentials in each slab's middle, and followed to the interface along any field there. Where a metal's carriers enter r²SCAN's own bands, they are read just behind the relaxed atoms. The crystals were relaxed once beforehand in VASP's r²SCAN+rVV10, and PET-MAD ranked their faces.", "check_against_measurements": {"summary": "The valence offsets were compared with published measurements on 103 pairs, whatever face was measured, and the conduction offsets on 40, many of them derived from measured gaps. They were 0.91 and 0.93 eV off (root mean square). Half of the valence offsets were within 0.38 eV, but 19 missed by over 1 eV, and the worst by 3.9 eV. Sorted afterwards, those with a face that is said to be made neutral by a partly filled plane, or with a warning of a field, did no better than predicting no change, and those with a gap of over 6 eV were about 1.2 eV off. The work and the dipole are unchecked. About a fifth of the library was added after this comparison: most of its magnets, ordered alloys and semimetals, every crystal of over 24 atoms, and those with Pr, Nd or a noble gas.", "properties": {"valence offset": {"bar": "missed, with a mean error in a change of 0.92 eV, against a bar of 0.35 and 1.76 for predicting no change", "least_change_taken_as_resolved": "0.95 eV"}, "conduction offset": {"bar": "missed, with a mean error in a change of 0.70 eV, against a bar of 0.35 and 1.42 for predicting no change", "least_change_taken_as_resolved": "0.95 eV"}}}, "known_limit": "Our DFT code often warns that a k-mesh, which is shifted off Γ, lacks the crystal's symmetry. For 107 bulk crystals with that warning, the HSE06 gaps were within 0.1 eV of VASP's. Its effect on the slabs is untested.", "no_result": "In the learned potential PET-MAD the two crystals' atoms mix at once, so the search found no abrupt interface.", "run_times": ["HSE06 band edges of a bulk crystal in our DFT code (3 atoms): 7 s on 16 vCPUs (AMD EPYC).", "r²SCAN+rVV10 potentials and edges of a bulk crystal in our DFT code, 2 runs (3 to 22 atoms): 5 to 9 s each on 16 vCPUs (AMD EPYC).", "HSE06 band edges of a bulk crystal in our DFT code (22 atoms): 20 s on 60 vCPUs (AMD EPYC)."]}